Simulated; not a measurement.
{"film": "amorphous In–Ga–Zn oxide (In:Ga:Zn = 3:2:1)", "defect": "one added Cl", "series": "Added Cl atoms in amorphous In–Ga–Zn oxide (In:Ga:Zn = 3:2:1), from site to site", "method": "Plane-wave PAW DFT in our DFT code, at the one k-point (¼, ¼, ¼) and at the film's own fixed lattice. r²SCAN found the structures, with the middle of a smooth cutoff at 330 eV in the searches and then at 540 eV. HSE06, DD-PBE0 and HISS are single points at those structures, at 510 eV. DD-PBE0 has 1/ε∞ = 0.267 of exact exchange, by the film's calculated ε∞, and HISS is a double range-separated hybrid. An even number of electrons was relaxed without spin, and then tested for a lower magnetic state in r²SCAN, but not in the hybrids. \"HSE06, relaxed\" is no single point, but has each structure converged again in HSE06. At each charge DFT relaxed starting structures about the site. Where a first round of those gave a form of the wanted sort, with an even number of electrons, a learned potential proposed more. The lowest form of that sort was taken, which needn't be the lowest in the cell. Where hops were searched, it then settled, step by step, into any lower minimum that it reaches with its charge kept, either over less than 0.2 eV or, if that minimum is no hop away, by a way no higher than its lowest hop. The film wasn't annealed about it. Only the ion Cl⁻ was searched, between the film's atoms or in the place of an O that it pushes out. The first starts lay within about 3.5 Å of the chosen O, and were followed wherever they relaxed to. A hop moves the defect by over 1.5 Å, or changes which anions are bonded to each other. It keeps its charge all the way, and in r²SCAN has a barrier back of at least 0.15 eV. Ways on which the charge leaves for a band weren't aimed at, and don't count. A move of under 2.5 Å counts only if the ion both loses a metal and gains one. Changing places with an O was hardly searched. A hop may only cross the void that it's in, and leaving that can take several times as much, so the lowest doesn't show how mobile it is. A hop's barrier is r²SCAN's highest saddle over the start, with no zero-point energy or correction for images. Where it has several, those within 0.1 eV of that one were tested too, and some lower ones, as where its prefactor is large. Its rate adds the waiting time over any of them that lengthens the wait by a quarter or more in some method. An untested one may still be the slowest. A rate is along that one way, and counts no time in any minimum but the start. A hop's end may fall further. A single hop may be undone, so these aren't the activation energies of diffusion. Climbing-image nudged elastic bands (NEBs) ran towards the likeliest neighbouring minima. A saddle was sought at each hump, and any that converged was relaxed down both sides, until saddles, or NEBs with no hump, joined the two ends, or a few rounds had run. The lowest hops found are given, with each sort of end in turn. Rates are from harmonic transition-state theory with quantum modes and no thermal expansion, times Skodje and Truhlar's tunnelling factor for a parabolic barrier. A prefactor is one saddle's rate divided by exp(−barrier/kT), so it includes the zero-point energy, which the barrier leaves out. Every method's rate has r²SCAN's prefactor, in which any other mode within 15 cm⁻¹ of zero counts as 15. The modes are the whole cell's, at the lower cutoff. Structures and charges are r²SCAN's. A way that was still unjoined after a few rounds of NEBs was dropped, unless those put it under every joined hop, in which case more were run. In, Ga and Zn count as bonded to O, F or N within 2.65, 2.35 and 2.5 Å, and to Cl within 0.35 more. Two anions are bonded within 2.1 Å, or 2.3 with Cl. A metal's count of O leaves out an added O₂. Its bond to O is broken or made if it passes that length by 0.15 Å on both sides.", "film's_making": "The film is modelled by 8 cubic, periodic and stoichiometric cells of 174 atoms, with no surface and no hydrogen of their own. A learned potential cooled each from a melt, at 10 K/ps from 1,900 to 700 K, at no pressure. r²SCAN relaxed the cells to zero pressure, though a cube keeps a shear stress of about 1 GPa, and aged them: it put a vacancy (neutral, and +2) or a proton at each O, or a hydride beside each metal atom, relaxed, undid that and relaxed again, and kept any form that was over 0.04 eV lower with no O–O or metal–metal bond. A wider search can still find lower ones. A sputtered or ALD film isn't made so, and its structure may differ.", "known_errors": "At 14 sites of seven such defects in two compositions, r²SCAN's search was repeated with about twice the starts and paths. Two, of F and Cl in an O's place, found lower starts and hadn't ended. Of the others' 14 lowest barriers, eight stayed within 0.05 eV, and six fell, by 3 to 23%, so a lower hop is often missed. Converged again in cells four times as large, in r²SCAN at the lower cutoff, 13 barriers moved by 0.06 eV (root mean square; 4% of their mean), and one of them by about 20%. Another, which moves 26 atoms, didn't converge there. At the same structures, 94 r²SCAN barriers, none of them O₂'s, differed in VASP by 0.05 eV (root mean square; 4% of their mean), and the oxide ion's by 9%. Against the RPA at the same structures, 131 barriers of F, Cl, N₂ and the oxide ion differed by 8% in r²SCAN, 4% in HSE06, 5% in DD-PBE0 and 14% in HISS (root mean squares, over their mean of 1.3 eV). These defects' prefactors weren't tested, and nor was the harmonic approximation.", "lab_check": "We know of no measured barrier or rate that is surely this defect's, so these values are unchecked.", "cell": {"atoms": "In36 Ga24 Zn12 O102", "side_Å": 12.99, "film's_density_g/cm³": 6.15}, "site": "cell 3, site 141, an O that was chosen at random, apart from its cell's others", "charges": [{"charge": "−1", "start": {"it_is": "a chloride ion", "its_anions": [{"atom": "Cl", "its_metals_(and_how_many_O_each_has)": "In at 2.60 Å (6 O), In at 2.85 Å (5 O)", "Bader_charge_e": -0.68}]}, "search": "84 relaxations at neighbouring places, 73 NEBs and 64 saddles, some of which may be the same", "hops": [{"hop": "Cl moves to another place", "its_move_Å": 3.61, "its_metals": {"kept": "none", "lost": "In2", "gained": "In2Zn"}, "saddles_on_the_way": 3, "film's_change": {"furthest_move": "Cl by 3.61 Å", "move_over_0.5_Å": "1 Cl, 6 O, 2 Ga and 1 Zn", "bonds_broken": "1 In–O, 3 Ga–O and 1 Zn–O", "bonds_made": "3 In–O, 3 Ga–O and 1 Zn–O"}, "saddle": {"its_unstable_mode_moves_most": "Cl", "its_anions": [{"atom": "Cl", "its_metals_(and_how_many_O_each_has)": "Zn at 2.38 Å (4 O), Zn at 2.57 Å (4 O), In at 2.59 Å (5 O)", "Bader_charge_e": -0.67}], "atoms_within_3.5_Å_of_the_moving_Cl_xyz": "Cl 0.00 0.00 0.00; Zn -1.28 -0.65 -1.90; Zn 1.26 1.11 1.95; In 2.16 0.00 -1.41; O -0.36 0.25 2.68; O 2.27 1.50 0.23; O -2.42 -1.23 -0.35; O 0.64 -1.09 -2.47; Ga -1.79 -2.84 0.16; O -0.24 2.93 -1.69; In -2.21 1.09 2.41", "imaginary_wavenumber_cm⁻¹": 87}, "end": {"it_is": "a chloride ion", "its_anions": [{"atom": "Cl", "its_metals_(and_how_many_O_each_has)": "Zn at 2.45 Å (4 O), In at 2.68 Å (5 O), In at 2.97 Å (6 O)", "Bader_charge_e": -0.69}]}, "end_over_the_start_eV": {"r²SCAN": 0.29, "HSE06": 0.34, "DD-PBE0": 0.35, "HISS": 0.44, "HSE06, relaxed": 0.36}, "barrier_eV": {"r²SCAN": 1.2, "HSE06": 1.1, "DD-PBE0": 1.1, "HISS": 1.08, "HSE06, relaxed": 1.12}, "barrier's_range_across_methods": {"eV": 0.12, "percent_of_their_mean": 11}, "zero-point_change_eV": 0.02, "rates": {"100 °C": {"prefactor_THz": 0.18, "log10_of_the_rate_per_second": {"r²SCAN": -4.9, "HSE06": -3.6, "DD-PBE0": -3.6, "HISS": -3.3, "HSE06, relaxed": -3.8}, "range_in_decades": 1.7}, "250 °C": {"prefactor_THz": 0.18, "log10_of_the_rate_per_second": {"r²SCAN": -0.3, "HSE06": 0.6, "DD-PBE0": 0.6, "HISS": 0.9, "HSE06, relaxed": 0.5}, "range_in_decades": 1.2}, "400 °C": {"prefactor_THz": 0.17, "log10_of_the_rate_per_second": {"r²SCAN": 2.3, "HSE06": 3.0, "DD-PBE0": 3.0, "HISS": 3.2, "HSE06, relaxed": 2.9}, "range_in_decades": 0.9}}}, {"hop": "Cl moves to another place", "its_move_Å": 1.52, "its_metals": {"kept": "In", "lost": "In", "gained": "Zn"}, "saddles_on_the_way": 2, "film's_change": {"furthest_move": "O by 1.82 Å", "move_over_0.5_Å": "8 O, 1 Cl, 2 Ga, 1 Zn and 1 In", "bonds_broken": "3 In–O and 3 Ga–O", "bonds_made": "4 In–O, 5 Ga–O and 3 Zn–O"}, "saddle": {"its_unstable_mode_moves_most": "O", "its_anions": [{"atom": "Cl", "its_metals_(and_how_many_O_each_has)": "In at 2.48 Å (4 O), In at 2.90 Å (6 O)", "Bader_charge_e": -0.65}], "moving_O's_metals": "Zn at 1.91 Å (4 O), Zn at 1.92 Å (4 O), In at 2.10 Å (6 O)", "atoms_within_3.5_Å_of_the_moving_O_xyz": "O 0.00 0.00 0.00; Zn 0.50 -1.77 0.49; Zn -1.49 0.72 0.97; In 1.33 0.32 -1.59; O -1.34 2.23 -0.28; O 1.49 -1.79 -1.27; Ga -2.04 -0.26 -1.79; O -2.92 -0.38 -0.14; O -0.50 0.26 -2.91; Cl 0.73 0.07 2.90; O -0.67 -2.39 1.89; In 2.31 1.42 1.55; O 3.11 0.45 -0.23; O 0.91 2.36 -1.94; Ga 0.20 3.36 -0.45; O 2.30 -2.25 1.34", "imaginary_wavenumber_cm⁻¹": 157}, "end": {"it_is": "a chloride ion", "its_anions": [{"atom": "Cl", "its_metals_(and_how_many_O_each_has)": "Zn at 2.38 Å (4 O), In at 2.49 Å (5 O)", "Bader_charge_e": -0.66}]}, "end_over_the_start_eV": {"r²SCAN": 0.12, "HSE06": 0.17, "DD-PBE0": 0.19, "HISS": 0.34, "HSE06, relaxed": 0.17}, "barrier_eV": {"r²SCAN": 1.27, "HSE06": 1.35, "DD-PBE0": 1.38, "HISS": 1.6, "HSE06, relaxed": 1.37}, "barrier's_range_across_methods": {"eV": 0.33, "percent_of_their_mean": 24}, "zero-point_change_eV": -0.08, "rates": {"100 °C": {"prefactor_THz": 26.0, "log10_of_the_rate_per_second": {"r²SCAN": -3.7, "HSE06": -4.8, "DD-PBE0": -5.2, "HISS": -8.2, "HSE06, relaxed": -5.1}, "range_in_decades": 4.5}, "250 °C": {"prefactor_THz": 18.0, "log10_of_the_rate_per_second": {"r²SCAN": 1.1, "HSE06": 0.2, "DD-PBE0": 0.0, "HISS": -2.2, "HSE06, relaxed": 0.1}, "range_in_decades": 3.2}, "400 °C": {"prefactor_THz": 15.0, "log10_of_the_rate_per_second": {"r²SCAN": 3.7, "HSE06": 3.1, "DD-PBE0": 2.8, "HISS": 1.2, "HSE06, relaxed": 2.9}, "range_in_decades": 2.5}}, "notes": ["Much of the cell rearranges on the way, so its barrier and prefactor may depend strongly on the cell's size."]}], "barriers_of_the_other_hops_that_were_found,_in_r²SCAN_at_the_lower_cutoff_eV": [1.66, 1.77, 2.4, 2.95, 3.45], "notes": ["While its hops were searched, it settled 0.31 eV under the first search's lowest form, in r²SCAN, and they start from there."]}], "note_on_the_runs": "A run of rough relaxations has up to four, with the time of all and the steps of the longest.", "run_times": ["rough r²SCAN relaxations of a search, in our DFT code, 24 runs (175 atoms): 116 to 1,953 s each on 4 vCPUs (AMD EPYC, AMD EPYC 9755, Intel Xeon).", "rough r²SCAN bands, with their saddles and descents, in our DFT code, 73 runs (175 atoms): 197 to 7,612 s each on 4 vCPUs (AMD EPYC, AMD EPYC 9755, Intel Xeon).", "r²SCAN saddle search and single point, in our DFT code, 2 runs (175 atoms): 390 to 396 s each on 8 vCPUs (Intel Xeon).", "single points in HSE06, DD-PBE0, HISS, with the search for lower states, in our DFT code, 4 runs (175 atoms): 47 to 67 s each on one H100.", "HSE06 saddle search and single point, in our DFT code, 2 runs (175 atoms): 39 s each on one H100.", "r²SCAN relaxation and single point, in our DFT code, 2 runs (175 atoms): 398 to 1,152 s each on 8 vCPUs (Intel Xeon).", "HSE06 relaxation and single point, in our DFT code, 2 runs (175 atoms): 30 to 39 s each on one H100.", "the whole cell's rough r²SCAN force constants, by finite differences, in our DFT code, 3 runs (175 atoms): 201 to 229 s each on one H100."]}